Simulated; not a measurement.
{"formula": "MoNi2Rh", "space_group": "Pnma", "property": "plasma frequency and Fermi velocity", "method": {"name": "r²SCAN", "program": "The DFT code and BoltzTraP2 26.3.1", "known_error": "In our tests on 28 metals, its plasma frequencies missed the measured ones by 13% in the median and were mostly too high, most of all in the magnets Fe and FeSn, at 1.7 and 2.6 times the measured."}, "notes": ["BoltzTraP2 interpolated the bands from 476 irreducible k-points. The sums over the Fermi surface are at 300 K, without spin–orbit coupling. The plasma frequency is Drude's, unscreened. All electrons are taken to have one mean free path λ, which isn't calculated. Correlations that make electrons heavier are left out."], "structure": {"cell": {"a": 9.137, "b": 4.211, "c": 5.171}, "sites": [["Mo", "4c", 0.0771, 0.25, 0.2457], ["Ni", "4c", 0.0821, 0.25, 0.7583], ["Ni", "4c", 0.3364, 0.25, 0.4973], ["Rh", "4c", 0.3311, 0.25, 0.9996]], "relaxed_in": "r²SCAN", "starting_structure": "a guess, made by putting other elements into another crystal's structure, and relaxing or resizing it with learned potentials"}, "values": {"plasma_frequency_eV": 3.21, "rms_fermi_velocity_1e5_m_per_s": 2.69, "resistivity_times_mean_free_path_1e-16_ohm_m2": 14.2, "lowest_plasma_frequency_eV": 2.57, "highest_plasma_frequency_eV": 3.57, "resistivity_times_mean_free_path_along_best_axis_1e-16_ohm_m2": 11.1, "resistivity_times_mean_free_path_along_worst_axis_1e-16_ohm_m2": 23.7}, "ground_state": {"method": "r²SCAN", "program": "dft", "energy_above_hull_meV_per_atom": 0, "magnetic_order": "none"}, "notes_on_the_results": {"notes": ["The plasma frequency is 3.57 eV along c, 3.40 along b and 2.57 along a, with a root mean square of 3.21. On their own k-mesh, these sums have 0.68 states per eV and atom at the Fermi level.", "The resistivity times λ is 11.1 × 10⁻¹⁶ Ω m² along c, 12.6 along b and 23.7 along a, with a harmonic mean of 14.2."]}, "run_times": {"this_property": ["r²SCAN single point with band energies, 5 runs (16 atoms, 252 k-points): from 11 s (bands at 80 k-points) to 35 s (bands at 476 k-points) on 16 vCPUs (AMD EPYC), summing to 2.0 min.", "BoltzTraP2, band interpolation and Boltzmann transport, 3 runs (16 atoms, 12 bands): from 3 s (80 irreducible k-points) to 4 s (476 irreducible k-points) on 4 vCPUs (Intel Xeon), summing to 11 s.", "Together these used 33 vCPU-minutes."]}}